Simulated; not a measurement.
{"material": "amorphous Ge₃₁As₁₄Si₁₄Se₃₂.₈S₈.₂", "family": "chalcogenide glasses", "design": {"Ge": 31, "As": 14, "Sb": 0, "Si": 14, "Ga": 0, "chalcogens": {"Se": 80, "S": 20}}, "nominal_atomic_percent": {"Ge": 31, "As": 14, "Si": 14, "Se": 32.8, "S": 8.2}, "method": "One small cell of this glass, which a learned potential quenched from the melt. r²SCAN-D3 in the DFT code relaxed the atoms without spin, in a cell whose volume the potential had set, and HSE06 was run on the result. A gap lies between a cell's highest filled and lowest empty levels at Γ. The gap without tail states leaves about four orbitals per hundred atoms out of each band. The formation energy is from the elements' crystals, with no correction. The quench is many orders of magnitude faster than any real melt's, and the glass has no hydrogen or pores, so a deposited film may be denser or lighter. This composition may crystallise or unmix when it is really melted. In tests r²SCAN-D3 lowered the potential's resting cells by 20 to 75 meV/atom, so the potential's structures are approximate.", "check_against_measurements": "None of these values has been checked against measurements.", "atoms_in_the_cell": {"As": 12, "Ge": 25, "S": 7, "Se": 26, "Si": 11}, "shows_crystalline_order": false, "formation_energy_ev_per_atom": -0.148, "r2scan_gap_ev": 0.717, "r2scan_gap_without_tail_states_ev": 1.354, "hse06_gap_ev": 1.02, "hse06_gap_without_tail_states_ev": 1.749, "relaxation": {"converged": true, "steps": 17, "energy_change_ev": -2.791, "largest_force_left_ev_per_angstrom": 0.045}, "structure_from_the_learned_potential": {"cubic_cell_side_angstrom": 12.986, "positions_angstrom": {"As": [[3.731, 11.169, 2.143], [8.221, 1.205, 2.152], [2.704, 5.839, 10.517], [1.031, 2.115, 12.23], [3.524, 7.422, 2.328], [5.338, 6.377, 0.817], [2.664, 0.642, 11.083], [7.359, 12.159, 0.986], [4.968, 12.485, 0.499], [7.907, 0.152, 4.382], [1.206, 7.167, 11.917], [3.424, 1.06, 3.666]], "Ge": [[6.365, 9.589, 9.062], [2.86, 3.161, 0.487], [7.162, 4.536, 9.083], [5.475, 0.487, 4.892], [8.939, 3.213, 7.769], [4.507, 1.691, 1.513], [5.32, 9.978, 3.748], [6.25, 3.863, 11.307], [1.344, 3.744, 10.412], [1.407, 6.49, 1.471], [1.81, 12.88, 5.438], [10.862, 0.733, 11.739], [12.179, 3.102, 2.133], [10.721, 1.142, 1.344], [1.497, 4.135, 2.239], [7.216, 10.51, 6.784], [2.383, 9.323, 11.919], [10.734, 9.174, 5.795], [1.061, 2.128, 7.272], [6.46, 3.027, 2.172], [12.89, 8.434, 9.857], [0.095, 8.362, 5.108], [2.856, 3.417, 4.186], [4.147, 4.828, 12.207], [7.361, 4.625, 0.468]], "S": [[12.553, 3.619, 8.898], [9.091, 12.317, 11.175], [8.875, 9.709, 2.75], [11.179, 6.516, 10.275], [8.033, 3.398, 5.611], [5.559, 5.086, 7.574], [12.982, 0.993, 4.403]], "Se": [[0.863, 7.026, 8.012], [12.439, 7.683, 2.648], [5.088, 4.505, 4.135], [6.969, 8.307, 5.628], [5.07, 11.445, 10.068], [1.997, 4.143, 6.244], [11.108, 4.843, 0.721], [4.323, 8.292, 8.583], [1.682, 10.921, 8.565], [5.858, 8.6, 12.874], [0.61, 10.937, 12.269], [10.049, 9.332, 8.158], [12.165, 0.276, 9.58], [11.434, 11.927, 1.898], [6.144, 1.481, 11.001], [10.443, 5.834, 6.978], [8.823, 6.362, 3.313], [2.85, 2.228, 9.191], [5.097, 1.714, 6.871], [10.67, 11.584, 5.666], [11.547, 4.208, 4.202], [8.4, 0.783, 8.068], [7.735, 6.851, 9.644], [4.854, 11.288, 5.826], [9.664, 2.759, 11.024], [1.001, 10.628, 4.236]], "Si": [[3.368, 9.949, 9.799], [8.298, 1.09, 10.304], [7.36, 11.164, 3.147], [0.943, 12.147, 10.362], [10.974, 5.857, 2.748], [3.849, 9.228, 0.821], [8.88, 8.377, 4.394], [9.762, 7.169, 8.747], [6.01, 3.65, 6.092], [12.146, 5.642, 8.521], [12.179, 12.063, 4.032]]}}, "structure_relaxed_by_dft": {"cubic_cell_side_angstrom": 12.986, "positions_angstrom": {"As": [[3.741, 11.138, 2.075], [8.079, 1.407, 2.745], [2.47, 5.909, 10.548], [0.934, 2.122, 12.116], [3.419, 7.406, 2.305], [5.074, 6.297, 0.735], [2.544, 0.619, 10.92], [7.47, 12.417, 1.357], [5.15, 12.415, 0.505], [7.769, 12.456, 5.147], [0.907, 7.174, 11.982], [3.442, 1.061, 3.644]], "Ge": [[6.484, 9.897, 9.216], [2.867, 3.103, 0.318], [7.364, 4.553, 9.105], [5.341, 0.127, 4.987], [9.22, 2.973, 7.992], [4.472, 1.573, 1.404], [5.168, 9.749, 3.637], [6.454, 4.053, 11.425], [1.27, 3.782, 10.305], [1.322, 6.472, 1.391], [1.657, 12.729, 5.285], [11.035, 0.478, 11.558], [12.169, 3.067, 2.448], [10.283, 1.527, 1.328], [1.516, 4.071, 2.115], [6.77, 10.638, 6.714], [2.293, 9.277, 11.834], [10.91, 9.139, 5.684], [2.558, 2.001, 7.022], [6.46, 3.012, 1.891], [12.661, 8.841, 9.463], [0.339, 8.454, 4.864], [3.113, 3.524, 4.024], [4.112, 4.815, 11.993], [7.366, 5.032, 0.672]], "S": [[12.721, 3.704, 8.635], [9.012, 12.233, 11.382], [8.804, 9.685, 2.83], [11.12, 6.464, 10.184], [8.202, 3.231, 5.769], [5.591, 4.88, 7.648], [12.806, 1.017, 4.564]], "Se": [[0.753, 7.236, 7.913], [12.388, 7.769, 2.467], [5.479, 4.299, 4.015], [7.138, 8.312, 5.916], [4.756, 11.62, 9.924], [2.364, 4.243, 6.126], [11.03, 4.798, 0.961], [4.572, 8.309, 8.646], [1.531, 10.65, 8.415], [5.743, 8.439, 12.846], [0.742, 11.154, 12.096], [10.336, 9.326, 8.131], [11.932, 0.003, 9.167], [11.037, 12.215, 1.862], [6.184, 1.644, 11.37], [10.385, 5.868, 6.928], [8.927, 6.33, 3.597], [3.192, 2.553, 9.426], [5.108, 1.575, 6.928], [10.681, 11.551, 5.748], [12.017, 4.531, 4.444], [8.145, 0.751, 8.337], [7.691, 6.964, 9.583], [4.44, 10.984, 5.757], [9.796, 2.652, 11.051], [0.726, 10.715, 3.779]], "Si": [[3.372, 9.864, 9.7], [8.275, 1.031, 10.56], [7.212, 11.067, 3.302], [0.826, 12.196, 10.01], [11.058, 5.89, 2.926], [3.746, 9.224, 0.767], [8.901, 8.421, 4.523], [9.715, 7.152, 8.692], [6.21, 3.518, 6.161], [12.137, 5.728, 8.432], [11.902, 12.177, 3.915]]}}, "run_times": ["a learned potential's quench at 0.5 K/ps in LAMMPS, 4 melts to a run, 4 runs (399 to 400 atoms): 8,954 to 9,007 s each on 4 vCPUs (AMD EPYC).", "a learned potential's quench of 6 small cells in LAMMPS (82 atoms): 192 s on 4 vCPUs (Intel Xeon).", "r²SCAN-D3 relaxation, 6 runs (76 to 82 atoms): 115 to 324 s each on 16 vCPUs (AMD EPYC, Intel Xeon).", "r²SCAN-D3 single point, 6 runs (76 to 82 atoms): 9 to 24 s each on 16 vCPUs (AMD EPYC, Intel Xeon).", "HSE06 single point, 6 runs (76 to 82 atoms): 29 to 40 s each on 16 vCPUs (AMD EPYC, Intel Xeon)."]}